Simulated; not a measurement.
{"title": "Diffusion of Mo through Ti₂N, as an interstitial", "series": ["Guests in Ti₂N, between the sites", "Mo in conducting nitrides, between the sites"], "method": "Plane-wave PAW DFT in our DFT code, in a neutral periodic cell of the ideal crystal, of fixed size, at 0 K, with no zero-point energy or spin–orbit coupling. The learned potential PET-MAD-S 1.6 proposed starting structures, and gives none of the values. r²SCAN relaxed them with quicker settings: a 2×2×2 k-mesh, a smearing of 0.2 eV, coarser grids, larger cores for a host's late metals, and plane waves that fade out around 390 eV. r²SCAN's energies are single points at those structures, on a 6×6×6 mesh (interpolated from a coarser one) with that cutoff at 510 eV and a search for lower electronic and magnetic states, and are extrapolated from a smearing of 0.1 eV to none. PBEsol, RPBE and optB86b-vdW gave single points on the coarse mesh, with spin only where r²SCAN has moments and with those structures stretched to each one's own lattice, and take r²SCAN's correction for the mesh. HSE06 did likewise at r²SCAN's lattice, for r²SCAN's lowest form and highest saddle alone, though a hybrid on so coarse a mesh is unreliable in a conductor.", "search": "The potential found 14 forms and tried 49 paths between them. r²SCAN then made 19 relaxations, screened the saddles that could matter by single points, and made 13 climbing-image elastic bands, from bent starts. No saddle's vibrations were calculated. The search lets the guest push out a host atom that stays near, but adds no other defect to the ideal crystal. This is diffusion through the perfect lattice, while in a real film grain boundaries are often much faster.", "definitions": "The migration barrier is the highest saddle of the lowest path found on which the guest can travel without end, over the defect's lowest form. The highest saddle over the guest's own element is the solution energy plus the barrier. The guest comes from body-centred cubic Mo. A relaxation volume is by how much the defect would swell the crystal at a fixed shape (which the bulk modulus also assumes), and directions are on the conventional cell's three axes.", "known_errors": "Interstitials' barriers in compounds haven't been checked against measurements. In tests, a final mesh 1.6 times as dense moved 9 barriers by 0.01 eV on average (0.4% of their size, and 0.03 eV at most), and 21 vacancies' formation energies by 0.03 eV on average (1.4% of their size, and 0.13 eV at most). Cells of twice the size moved 14 barriers by 0.09 eV on average (3.0% of their size, and 0.39 eV at most), and 12 vacancies' formation energies by 0.07 eV on average (2.3% of their size, and 0.29 eV at most). VASP in our DFT code's place moved 7 barriers by 0.01 eV on average (0.3% of their size, and 0.02 eV at most), and 4 vacancies' formation energies by 0.01 eV on average (0.3% of their size, and 0.02 eV at most). The search can miss a lower path or form. Of 53 routes that a test searched again, twice as hard and with other potentials, 4 ended with a saddle or a resting form over 0.1 eV lower, and 2 with one that much higher, by up to 23% of the barrier. ", "doubts": ["Some of these results are doubtful; see the notes after them."], "host": {"name": "Ti₂N", "structure": "anti-rutile", "space_group": "P4_2/mnm (136)", "r²SCAN lattice constants, Å": [4.935, 4.935, 3.023], "r²SCAN bulk modulus, GPa": 217, "supercell": "96 sites, at least 11.57 Å from their images", "formation energy, eV per atom": {"r²SCAN": -1.47, "PBEsol": -1.47, "RPBE": -1.18, "optB86b-vdW": -1.45}, "r²SCAN chemical potentials, in eV from the pure elements'": {"Ti-rich": {"Ti": 0.0, "N": -4.4}, "N-rich": {"Ti": -2.2, "N": 0.0}}}, "values": {"migration barrier, eV": {"r²SCAN": 0.41, "PBEsol": 0.37, "RPBE": 0.34, "optB86b-vdW": 0.36, "HSE06": 0.51}, "solution energy, eV": {"r²SCAN": 6.09, "PBEsol": 5.87, "RPBE": 5.85, "optB86b-vdW": 5.67}, "highest saddle over the guest's own element, eV": {"r²SCAN": 6.5, "PBEsol": 6.24, "RPBE": 6.19, "optB86b-vdW": 6.02}, "directions": "That barrier is for travel along [0 0 1] or any equivalent.", "migration barrier in all three dimensions, eV": {"r²SCAN": 0.83, "PBEsol": 0.52, "RPBE": 0.73, "optB86b-vdW": 0.57}, "agreement": "r²SCAN, PBEsol, RPBE and optB86b-vdW put the migration barrier from 0.34 to 0.41 eV, a spread of 17% of r²SCAN's value."}, "rates": {"about": "Each is log₁₀ of a rate in s⁻¹, as ν exp(−E/kT) with that functional's energy. ν is 2.3 THz, the frequency in a sine-shaped well of the limiting hop's r²SCAN height, length and mass. That leaves out the entropy and the number of equivalent hops, which can add two or more decades, and an error of 0.1 eV is 0.75 decades at 400 °C.", "one interstitial's passages over the highest saddle": {"100 °C": {"r²SCAN": 6.9, "PBEsol": 7.3, "RPBE": 7.8, "optB86b-vdW": 7.6}, "400 °C": {"r²SCAN": 9.3, "PBEsol": 9.6, "RPBE": 9.8, "optB86b-vdW": 9.7}, "800 °C": {"r²SCAN": 10.5, "PBEsol": 10.6, "RPBE": 10.8, "optB86b-vdW": 10.7}}}, "the lowest form, in r²SCAN": {"form": "The guest lies off the sites, 1.32 Å from the nearest. Empty or shared site: Ti (1.3 Å from the guest). An atom of Ti (2.2 Å from the guest) lies off the sites, 2.16 Å from an atom of N.", "guest's nearest atoms' distances, Å": {"Ti": [2.16, 2.39, 2.39, 2.46, 2.72, 2.72], "N": [2.3, 2.3, 2.63, 2.71]}, "guest's moment, μB": 0.0, "relaxation volume, Å³": 14.1, "atoms around the guest (x y z from it, Å)": "Ti 1.32 -1.71 0.00; N 1.79 -0.07 1.44; N 1.79 -0.07 -1.44; Ti 0.52 1.72 1.58; Ti 0.52 1.72 -1.58; Ti -2.23 1.04 0.00; N -0.65 2.55 0.00; N -0.64 -2.63 0.00; Ti -1.68 -1.55 1.47; Ti -1.68 -1.55 -1.47; Ti 2.85 0.96 0.00; Ti 0.83 -1.00 2.96; Ti 0.83 -1.00 -2.96; N -3.13 -0.03 1.51; N -3.13 -0.03 -1.51"}, "the highest saddle, in r²SCAN": {"on a hop in which": "the guest moves 1.53 Å", "guest's nearest atoms' distances, Å": {"Ti": [2.19, 2.28, 2.45, 2.46, 2.71, 2.72], "N": [2.24, 2.37]}, "guest's moment, μB": 0.0, "relaxation volume, Å³": 15.0, "atoms around the guest (x y z from it, Å)": "Ti -1.73 1.01 -0.89; N 0.25 2.13 -0.65; Ti 1.56 1.34 0.98; N -2.20 -0.36 0.81; Ti 1.86 -1.46 -0.64; Ti -0.90 -2.09 0.91; Ti -1.17 0.63 2.36; Ti 1.26 1.09 -2.15; Ti -0.76 -1.76 -2.11; N 0.26 -2.89 -0.63; N 2.82 -0.37 0.88; Ti 1.65 -1.30 2.34; N -2.33 -0.37 -2.23; N 0.28 2.16 2.41; Ti -0.74 3.09 0.84"}, "path": {"about": "Energies here are r²SCAN's with the quicker settings, over form A, which is the lowest with the final ones. These hops can be repeated without end, and each round advances the guest by 1.51 Å along [0 0 1] on average.", "forms": {"A": {"energy, eV": 0.0, "form": "The guest lies off the sites, 1.32 Å from the nearest. Empty or shared site: Ti (1.3 Å from the guest). An atom of Ti (2.2 Å from the guest) lies off the sites, 2.16 Å from an atom of N."}, "B": {"energy, eV": 0.15, "form": "The guest lies off the sites, 1.73 Å from the nearest."}}, "hops": [{"from": "A", "to": "B", "in which": "the guest moves 0.59 Å", "top, eV": 0.15}, {"from": "B", "to": "B", "in which": "the guest moves 1.53 Å", "top, eV": 0.4}, {"from": "B", "to": "A", "in which": "the guest moves 0.59 Å", "top, eV": 0.15}]}, "notes_on_the_results": {"doubts": ["With the quicker settings r²SCAN also found a structure 0.14 eV under the lowest interstitial, in which the defect has come apart or disordered the host. It isn't counted."]}, "run_times": ["r²SCAN relaxation of the perfect supercell, in our DFT code (96 atoms): 59 s on 16 vCPUs (AMD EPYC).", "r²SCAN single points at the full cutoff, on the fine mesh with a search for lower electronic states, and on the coarse mesh, in our DFT code, 5 runs (96 to 97 atoms): 664 to 1,133 s each on 16 vCPUs (AMD EPYC, Intel Xeon).", "single points in PBEsol, RPBE, optB86b-vdW, in our DFT code, 2 runs (96 to 97 atoms): 85 to 783 s each on 8 vCPUs (AMD EPYC, Intel Xeon).", "relaxations of a reference crystal or molecule in each functional, in our DFT code, 8 runs (1 to 6 atoms): 6 to 43 s each on 8 vCPUs (AMD EPYC).", "a search for forms and paths with the learned potential PET-MAD-S 1.6, which only proposes structures (97 atoms): 662 s on 8 vCPUs (AMD EPYC).", "a stretch of the search for the lowest path, which is many r²SCAN relaxations and elastic bands, in our DFT code, 3 runs (97 atoms): 242 to 3,170 s each on 16 vCPUs (AMD EPYC).", "single points in HSE06, in our DFT code (97 atoms): 41 s on one H200."]}